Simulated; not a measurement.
{"material": "amorphous Mg₄₈Si₃₇Ta₁₅ oxide", "family": "silicate, aluminate and oxynitride glasses", "design": {"Al": 0, "Mg": 48, "Sr": 0, "La": 0, "Y": 0, "Sc": 0, "Ta": 15, "Ti": 0, "nitrogen": 0}, "nominal_atomic_percent": {"Mg": 18.5, "Si": 14.26, "Ta": 5.78, "O": 61.46}, "method": "One small cell of this glass, which a learned potential quenched from the melt. r²SCAN in the DFT code relaxed the atoms without spin, in a cell whose volume the potential had set, and HSE06 was run on the result. A gap lies between a cell's highest filled and lowest empty levels at Γ, so tail and defect states count. The formation energy is from the elements' crystals and O₂ and N₂ molecules, with no correction. The quench is many orders of magnitude faster than any real melt's, and the glass has no hydrogen or pores, so a deposited film may be denser or lighter. This composition may crystallise or unmix when it is really melted.", "check_against_measurements": "None of these values has been checked against measurements.", "atoms_in_the_cell": {"Mg": 15, "O": 49, "Si": 12, "Ta": 4}, "shows_crystalline_order": false, "formation_energy_ev_per_atom": -2.945, "r2scan_gap_ev": 4.221, "hse06_gap_ev": 5.422, "relaxation": {"converged": true, "steps": 7, "energy_change_ev": -0.165, "largest_force_left_ev_per_angstrom": 0.032}, "structure_from_the_learned_potential": {"cubic_cell_side_angstrom": 10.065, "positions_angstrom": {"Mg": [[4.753, 2.416, 4.099], [9.105, 4.853, 6.847], [1.827, 8.502, 0.63], [4.881, 9.597, 9.445], [9.429, 2.545, 4.489], [0.712, 9.904, 3.958], [7.371, 5.017, 9.68], [0.838, 5.54, 1.185], [5.019, 4.354, 6.763], [8.591, 3.035, 1.941], [5.402, 8.176, 6.638], [8.649, 7.925, 6.027], [1.104, 9.365, 7.176], [6.923, 2.29, 8.914], [4.244, 4.743, 1.412]], "O": [[2.245, 2.01, 7.977], [1.972, 6.346, 4.359], [2.196, 6.854, 1.745], [5.073, 6.544, 5.609], [8.872, 0.644, 4.402], [7.778, 8.839, 2.628], [5.374, 4.124, 4.823], [6.721, 5.964, 3.431], [4.738, 2.792, 2.071], [8.579, 6.117, 8.482], [3.487, 8.322, 3.563], [3.748, 9.198, 1.038], [6.262, 1.342, 5.235], [9.425, 4.27, 0.631], [0.293, 2.234, 2.689], [2.463, 1.724, 0.574], [2.271, 4.201, 1.63], [0.472, 8.339, 5.301], [5.239, 0.159, 3.131], [8.517, 6.081, 5.317], [8.459, 3.487, 8.35], [0.657, 5.962, 6.596], [9.434, 8.493, 7.791], [0.955, 4.353, 8.715], [6.948, 3.256, 0.613], [5.737, 2.59, 7.486], [1.637, 9.783, 9.085], [5.908, 5.245, 8.215], [3.922, 1.799, 5.832], [8.823, 7.9, 0.366], [4.209, 5.818, 3.131], [0.319, 3.322, 5.991], [0.922, 6.919, 9.399], [0.372, 8.917, 2.178], [5.143, 10.037, 7.404], [7.182, 1.665, 2.532], [5.272, 7.815, 8.66], [5.903, 1.043, 0.138], [0.121, 1.923, 9.529], [1.33, 0.779, 5.74], [2.966, 4.398, 6.899], [7.001, 8.804, 5.388], [2.577, 2.977, 4.166], [5.705, 5.866, 0.576], [9.179, 6.551, 2.635], [8.657, 4.115, 3.576], [3.518, 5.901, 9.259], [2.448, 7.507, 6.879], [2.618, 0.589, 2.994]], "Si": [[9.421, 7.389, 8.986], [6.062, 2.071, 1.393], [2.929, 6.858, 3.156], [9.779, 3.487, 9.304], [5.294, 1.338, 6.576], [9.059, 8.098, 1.977], [8.287, 5.666, 3.77], [1.654, 1.321, 9.316], [5.391, 5.657, 4.322], [5.143, 6.302, 9.181], [3.835, 9.612, 2.601], [1.401, 7.073, 5.663]], "Ta": [[7.143, 0.035, 3.983], [2.036, 2.485, 6.1], [2.102, 5.689, 7.99], [2.098, 2.469, 2.361]]}}, "structure_relaxed_by_dft": {"cubic_cell_side_angstrom": 10.065, "positions_angstrom": {"Mg": [[4.782, 2.417, 4.111], [9.089, 4.86, 6.848], [1.836, 8.495, 0.625], [4.941, 9.583, 9.499], [9.365, 2.554, 4.466], [0.708, 9.866, 3.905], [7.363, 5.031, 9.664], [0.953, 5.525, 1.056], [5.04, 4.342, 6.776], [8.582, 3.091, 1.915], [5.467, 8.193, 6.667], [8.648, 7.917, 6.046], [1.125, 9.313, 7.186], [6.934, 2.292, 8.928], [4.305, 4.727, 1.513]], "O": [[2.201, 2.002, 7.944], [1.943, 6.334, 4.352], [2.227, 6.838, 1.742], [5.105, 6.559, 5.662], [8.891, 0.639, 4.373], [7.767, 8.837, 2.655], [5.403, 4.132, 4.843], [6.692, 6.006, 3.45], [4.781, 2.802, 2.09], [8.566, 6.113, 8.47], [3.431, 8.329, 3.575], [3.756, 9.181, 1.049], [6.289, 1.336, 5.262], [9.46, 4.299, 0.611], [0.279, 2.274, 2.642], [2.489, 1.696, 0.561], [2.334, 4.171, 1.583], [0.436, 8.33, 5.285], [5.209, 0.154, 3.166], [8.475, 6.074, 5.339], [8.478, 3.487, 8.339], [0.63, 5.955, 6.591], [9.442, 8.48, 7.804], [0.974, 4.353, 8.703], [6.981, 3.277, 0.613], [5.759, 2.592, 7.497], [1.632, 9.783, 9.076], [5.89, 5.253, 8.232], [3.936, 1.81, 5.86], [8.731, 7.87, 0.36], [4.191, 5.812, 3.195], [0.305, 3.275, 5.968], [0.883, 6.931, 9.449], [0.345, 8.89, 2.132], [5.176, 10.043, 7.419], [7.207, 1.68, 2.547], [5.358, 7.824, 8.687], [5.927, 1.063, 0.154], [0.135, 1.946, 9.547], [1.35, 0.725, 5.709], [2.993, 4.444, 6.885], [7.016, 8.811, 5.399], [2.581, 2.941, 4.151], [5.652, 5.849, 0.579], [9.141, 6.568, 2.665], [8.589, 4.124, 3.573], [3.492, 6.032, 9.174], [2.401, 7.512, 6.864], [2.573, 0.569, 2.963]], "Si": [[9.4, 7.381, 9.001], [6.101, 2.092, 1.404], [2.921, 6.851, 3.169], [9.79, 3.498, 9.295], [5.306, 1.346, 6.591], [9.016, 8.087, 1.96], [8.248, 5.687, 3.783], [1.658, 1.316, 9.313], [5.39, 5.674, 4.369], [5.132, 6.314, 9.188], [3.817, 9.61, 2.61], [1.361, 7.062, 5.647]], "Ta": [[7.145, 0.029, 3.996], [2.014, 2.421, 6.059], [2.106, 5.687, 7.933], [2.082, 2.461, 2.338]]}}, "run_times": ["a learned potential's quench at 7 K/ps in LAMMPS, 4 melts to a run, 4 runs (399 to 403 atoms): 4,121 to 4,213 s each on 4 vCPUs (AMD EPYC).", "a learned potential's quench of 6 small cells in LAMMPS (80 atoms): 203 s on 4 vCPUs (AMD EPYC).", "r²SCAN relaxation, 6 runs (77 to 84 atoms): 22 to 81 s each on 16 vCPUs (AMD EPYC, Intel Xeon).", "r²SCAN single point, 6 runs (77 to 84 atoms): 6 to 21 s each on 16 vCPUs (AMD EPYC, Intel Xeon).", "HSE06 single point, 6 runs (77 to 84 atoms): 12 to 44 s each on 16 vCPUs (AMD EPYC, Intel Xeon)."]}